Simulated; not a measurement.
{"formula": "La7Ni5In6Ge3", "space_group": "P-6", "property": "Bader charges", "method": {"name": "r²SCAN, with Bader's analysis of the density", "program": "our DFT code", "known_error": "In our tests on over 100 crystals, our DFT code's and VASP's mean charges of an element differed by 0.01 e in the median, and by about 0.3 e at most, in perchlorates, where our DFT code's match a calculation with all the electrons."}, "notes": ["Sites are numbered by element in the order of the structure's list, and are given only where an element's atoms differ by 0.05 e or more.", "A Bader charge is not an oxidation state: in a salt it's usually smaller, and in an alloy it also counts how the atoms share the space.", "Our own script averages the atoms' charges, and gives any maximum of the density on a bond between two like atoms of a non-metal or metalloid to those atoms.", "Electrons between the atoms, as in an electride, count as an atom's unless the density has a maximum there."], "values": {"mean_charges_e": {"La": 1.38, "Ni": -0.76, "In": -0.43, "Ge": -1.11}, "charges_of_unlike_sites_e": {"La1": 1.49, "La2": 1.36, "La3": 1.37}, "mean_basin_volumes_Å3": {"La": 23.3, "Ni": 18.5, "In": 26.6, "Ge": 24.2}}, "structure": {"cell": {"a": 11.461, "c": 4.285}, "sites": [["La", "1a", 0, 0, 0], ["La", "3j", 0.0717, 0.3809, 0], ["La", "3j", 0.379, 0.2968, 0], ["Ni", "1c", "1/3", "2/3", 0], ["Ni", "1e", "2/3", "1/3", 0], ["Ni", "3k", 0.2486, 0.0867, 0.5], ["In", "3k", 0.1699, 0.6488, 0.5], ["In", "3k", 0.5168, 0.1726, 0.5], ["Ge", "3k", 0.0813, 0.8498, 0.5]], "relaxed_in": "r²SCAN", "starting_structure": "a guess, made by putting other elements into another crystal's structure, and relaxing or resizing it with learned potentials"}, "ground_state": {"method": "r²SCAN", "program": "our DFT code", "energy_above_hull_meV_per_atom": 0, "magnetic_order": "none"}, "run_times": {"this_property": ["Our DFT code, r²SCAN single point with Bader charges (21 atoms, 300 k-points): 34 s on 16 vCPUs (AMD EPYC)."]}}